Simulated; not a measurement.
{"formula": "SrPtAl", "space_group": "P2_13", "property": "Bader charges", "method": {"name": "r²SCAN, with Bader's analysis of the density", "program": "our DFT code", "known_error": "In our tests on over 100 crystals, our DFT code's and VASP's mean charges of an element differed by 0.01 e in the median, and by about 0.3 e at most, in perchlorates, where our DFT code's match a calculation with all the electrons."}, "notes": ["A Bader charge is not an oxidation state: in a salt it's usually smaller, and in an alloy it also counts how the atoms share the space.", "Our own script averages the atoms' charges, and gives any maximum of the density on a bond between two like atoms of a non-metal or metalloid to those atoms.", "Electrons between the atoms, as in an electride, count as an atom's unless the density has a maximum there.", "The values leave out spin–orbit coupling."], "values": {"mean_charges_e": {"Sr": 1.4, "Pt": -2.91, "Al": 1.51}, "mean_basin_volumes_Å3": {"Sr": 20.7, "Pt": 42.5, "Al": 12.6}}, "structure": {"cell": {"a": 6.716}, "sites": [["Sr", "4a", 0.0937, 0.0937, 0.0937], ["Pt", "4a", 0.8265, 0.8265, 0.8265], ["Al", "4a", 0.4016, 0.4016, 0.4016]], "relaxed_in": "r²SCAN", "starting_structure": "a guess, made by putting other elements into another crystal's structure, and relaxing or resizing it with learned potentials"}, "ground_state": {"method": "r²SCAN", "program": "our DFT code", "energy_above_hull_meV_per_atom": 0, "magnetic_order": "none"}, "run_times": {"this_property": ["Our DFT code, r²SCAN single point with Bader charges (12 atoms, 432 k-points): 54 s on 4 vCPUs (Intel Xeon)."]}}